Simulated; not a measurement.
{"formula": "BaLa4", "space_group": "I4/mmm", "property": "magnetic ground state among collinear orders", "method": {"name": "r²SCAN", "program": "dft", "known_error": "On metals with no moment on V to Ni or in an f shell in our tests, it told rightly whether a magnet has a net moment or is an antiferromagnet in 4 of 7, gave moments to 7 of 18 that have no magnetic order, and made weak magnets' moments several times too large. Its competing phases and elements may have used any of our builds. Put on one zero, their energies agreed within 0.13 meV per atom in nine of ten, but about one magnetic run in fifty ended in another state."}, "notes": ["The moments are spins alone, and a site's is that within a sphere whose radius is about 0.4 of its atom's shortest bond.", "A label such as La1 counts that element's sites, in the structure's order.", "r²SCAN can give a metal moments that are too large, or that the real one lacks, and can choose the wrong order."], "caution": "Some of these results are doubtful; see the notes after them.", "values": {"magnetic_order": "antiferromagnetic", "kind_of_order_is_decided_in_this_method": false, "net_moment_μB_per_formula_unit": 0.0, "site_moments_μB": {"La1": [0.03, -0.03], "La2": [0.51, -0.51]}}, "structure": {"cell": {"a": 3.824, "c": 29.336}, "sites": [["Ba", "2a", 0, 0, 0], ["La", "4e", 0, 0, 0.2055], ["La", "4e", 0, 0, 0.3818]], "relaxed_in": "r²SCAN", "starting_structure": "a guess, made by putting other elements into another crystal's structure, and relaxing or resizing it with learned potentials"}, "ground_state": {"method": "r²SCAN", "program": "dft", "energy_above_hull_meV_per_atom": 43}, "notes_on_the_results": {"notes": ["By their coarse meshes of k-points, the list's energies can be several meV off.", "The magnetic order is undecided, since the lowest states are too close to rank with confidence. One of them has a net moment of 0.6 μB per formula unit, and the values are for another. Spins are parallel out to 5.41 Å, and opposed in all of the La2–La2 pairs at 6.94 Å and in none at 7.65 Å. The spins form (001) layers 6.9 to 7.7 Å apart, two up and two down.", "This is the lowest state found from ten collinear starts. The list's distances and energies, per magnetic atom, are from rougher runs with fewer k-points, on the structure relaxed from parallel spins. With the two compared states relaxed and with the full k-points, this state lies 1.7 meV per magnetic atom below parallel spins. The atoms that count as magnetic here are half of the La."]}}